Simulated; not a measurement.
{"material": "Fm-3m HfN(100) on Cmce Ba₅Sb₄(001)", "family": "metals on semiconductors and insulators", "design": {"substrate": "Ba5Sb4", "film": "HfN", "fit": 1}, "method": "One abrupt interface between two stoichiometric slabs in vacuum, at 0 K, with the film strained to the substrate. Indices are on the axes of each space group's standard setting. Each crystal was relaxed beforehand in r²SCAN+rVV10 in VASP. The learned potential PET-MAD ranked its faces and endings, and with D3 chose the arrangement, and but for magnetic metals and some other magnets set the film's thinning and inner displacements and each slab's far face, which DFT holds as they are. r²SCAN+rVV10 in our DFT code (PAW, 480 eV, dipole correction) relaxed up to 6 Å on each side of the interface, and the same atoms of each slab alone, for up to three pairs of endings. The values are those of the pair with the highest work of separation less the cost of its two cuts, which is the potential's less what the bare slabs gain in DFT. Band edges are those of the unstrained bulk crystals in HSE06, plus any spin–orbit shift from r²SCAN in VASP, lined up by the atoms' potentials in each slab's middle, and followed to the interface along any field there.", "check_against_measurements": {"summary": "The barriers were compared with published measurements on 249 pairs, whatever face was measured and with a pair's two barriers related by its measured gap, and were 0.45 eV off for electrons and 0.53 for holes (root mean square), with the largest misses on wide gaps. Their differences between two substrates under one metal beat predicting none, though for electrons only narrowly without the gaps of over 5 eV, but those between two metals on one substrate didn't: they were 0.44 eV off against 0.38, though 70% of those measured at 0.2 eV or more had the right sign. The works were compared with those of 62 pairs, mostly from liquid drops on ceramics or glass and then raised by 28% (the median by which the solid metals' calculated surface energies exceed their liquids' measured surface tensions), and were 0.76 J/m² too high on average, most of all on nitrides, SiC and diamond, and their differences were worse than predicting none (1.04 against 0.54 J/m²). The dipole is unchecked. Where two metals' barriers were calculated to differ by 0.65 eV or more, the measured difference was typically a third of that, so a ranking of metals is the calculation's, and may not hold in real contacts. The 25 electron barriers that were calculated at 0.6 eV or less, with 1.5 eV or more for holes, were 0.5 eV too low on average. About a fifth of the library was added after this comparison: most of its magnets, ordered alloys and semimetals, every crystal of over 24 atoms, and those with Pr, Nd or a noble gas. Eleven electron barriers with those metals, seven of them Cr's, were then 0.77 eV off, or 0.43 without Cr on BN, which was 2.2 eV too low. Three more were stopped unfinished.", "properties": {"electron barrier": {"bar": "missed, with an error in a change of substrate of 0.63 eV, against a bar of 0.40 and 1.31 for predicting no change", "least_change_taken_as_resolved": "0.65 eV"}, "hole barrier": {"bar": "missed, with an error in a change of substrate of 0.80 eV, against a bar of 0.40 and 1.71 for predicting no change", "least_change_taken_as_resolved": "0.8 eV"}}, "failed": {"a barrier's change between two metals on one substrate": "an error of 0.44 eV, against a bar of 0.40 and 0.38 for predicting no change", "work of separation": "an error in a change of 1.04 J/m², against a bar of 0.45 and 0.54 for predicting no change"}}, "known_limit": "Against measurements of liquid metals on crystals with a gap, this method's works of separation did worse than predicting no change. They are those of ideal, clean faces, and can be many times the measured ones, above all on diamond, SiC and nitrides. Our DFT code often warns that a k-mesh, which is shifted off Γ, lacks the crystal's symmetry. For 107 bulk crystals with that warning, the HSE06 gaps were within 0.1 eV of VASP's. Its effect on the slabs is untested.", "warnings": ["Nothing tests how far the two crystals would react in time, or whether this interface could be grown. Other faces, endings or oxygen contents can give very different values."], "caution": "Some of these results are doubtful; see the notes after them.", "substrate": {"formula": "Ba5Sb4", "space_group": "Cmce", "lattice_lengths_A": [17.812, 9.064, 9.107], "face": "(001)", "cells_in_the_ending": 1, "outer_planes_before_relaxing": "Ba₂, Sb at 0.5 Å, BaSb₂ at 1.5 Å, Sb at 2.5 Å", "on_the_relaxed_bare_face": "each element's outermost atom lies at a depth of 0.0 Å for Ba and 0.5 Å for Sb", "hse06_gap_eV": 0.71, "r2scan_rvv10_gap_without_spin_orbit_coupling_eV": 0.46, "spin_orbit_coupling_included": true, "bare_ionisation_energy_eV": 2.47, "bare_electron_affinity_eV": 1.76}, "film": {"formula": "HfN", "space_group": "Fm-3m", "lattice_lengths_A": [4.514, 4.514, 4.514], "face": "(100)", "cells_in_the_ending": 1, "outer_planes_before_relaxing": "HfN, HfN at 2.3 Å", "on_the_relaxed_bare_face": "each element's outermost atom lies at a depth of 0.0 Å for N and 0.2 Å for Hf", "note": "The lattice lengths are the unstrained crystal's, and the bare levels the strained film's.", "bare_work_function_eV": 2.18}, "fit": "8 cells of HfN(100) on 1 of Ba₅Sb₄(001), with [010] along [010], in 80.7 Å² and 141 atoms; the film is strained by +0.4% and −1.4% in the plane and +0.4% along its normal", "values": {"electron_barrier_eV": 0.19, "hole_barrier_eV": 0.52, "work_of_separation_J_per_m2": 0.89, "shortest_distance_across_A": 2.81, "interface_dipole_eV": 0.23}, "standard_errors": {}, "definitions": {"electron_barrier_eV": "The substrate's conduction edge less the Fermi level.", "hole_barrier_eV": "The Fermi level less the substrate's valence edge.", "work_of_separation_J_per_m2": "The energy to part the interface into two relaxed slabs, with the film still strained.", "shortest_distance_across_A": "The shortest distance between an atom of the substrate and one of the film.", "interface_dipole_eV": "How far joining raises the film's levels against the substrate's, from where a common vacuum level puts them."}, "search": ["the learned potential PET-MAD, with D3's dispersion, relaxed 32 placings, and has a work of separation of 0.74 J/m² for this one", "Ba₅Sb₄ ends, before relaxing and in one cell of its face, in Ba₂, Sb at 0.5 Å, BaSb₂ at 1.5 Å, Sb at 2.5 Å", "HfN ends, before relaxing and in one cell of its face, in HfN, HfN at 2.3 Å"], "other_endings": [], "bonding": "shortest distance across 2.81 Å (N–Sb, the film's atom first); contacts within 1.17 times their covalent radii and 0.7 Å of both atoms' shortest: N–Ba 2.5 per nm² at 2.87–2.88 Å, Hf–Sb 8.7 per nm² at 3.14–3.45 Å, Hf–Ba 1.2 per nm² at 3.69 Å", "structure": {"cell_A": [[9.064, 0.0, 0.0], [-4.532, 8.906, 0.0], [0.0, 0.0, 48.0]], "symbols": "Ba Ba Sb Ba Sb Sb Sb Ba Ba Ba Ba Sb Ba Sb Sb Sb Ba Ba Ba Ba Sb Ba Sb Sb Sb Ba Ba Ba Ba Sb Ba Sb Sb Sb Ba Ba Ba Ba Sb Ba Sb Sb Sb Ba Ba Hf N Hf N Hf N Hf N Hf N Hf N Hf N Hf N Hf N Hf N Hf N Hf N Hf N Hf N Hf N Hf N Hf N Hf N Hf N Hf N Hf N Hf N Hf N Hf N Hf N Hf N Hf N Hf N Hf N Hf N Hf N Hf N Hf N Hf N Hf N Hf N Hf N Hf N Hf N Hf N Hf N Hf N Hf N Hf N Hf N Hf N Hf N Hf N", "substrate_atoms": 45, "positions_from_the_learned_potential_A": [[1.31, 6.17, 6.78], [5.84, 2.75, 6.78], [3.6, 0.01, 7.17], [0.12, 0.01, 8.02], [-0.19, 3.47, 8.04], [4.34, 5.45, 8.03], [5.65, 0.0, 9.19], [2.87, 2.6, 9.62], [-1.65, 6.31, 9.62], [7.5, 2.56, 11.14], [2.97, 6.34, 11.14], [1.02, 0.0, 11.58], [4.53, 0.0, 12.61], [-0.0, 5.37, 12.61], [4.53, 3.54, 12.61], [8.04, 0.0, 13.64], [-2.99, 6.3, 14.12], [1.54, 2.6, 14.12], [1.54, 6.3, 15.65], [6.07, 2.6, 15.65], [3.51, 0.0, 16.13], [0.0, 0.0, 17.16], [0.0, 3.54, 17.16], [4.53, 5.37, 17.16], [5.56, 0.0, 18.19], [2.99, 2.6, 18.67], [-1.54, 6.3, 18.67], [7.52, 2.6, 20.21], [2.99, 6.3, 20.21], [1.02, 0.0, 20.69], [4.53, 0.0, 21.72], [-0.0, 5.37, 21.72], [4.53, 3.54, 21.72], [8.04, 0.0, 22.75], [-3.0, 6.37, 23.11], [1.54, 2.53, 23.1], [1.9, 6.42, 24.63], [6.45, 2.5, 24.62], [-1.16, 8.9, 24.71], [0.36, 0.01, 26.47], [0.29, 3.39, 26.74], [4.8, 5.54, 26.76], [6.08, 0.02, 27.38], [3.55, 2.47, 26.84], [-0.99, 6.45, 26.86], [3.54, 2.26, 41.02], [3.54, 0.03, 41.22], [3.54, 0.03, 38.86], [3.54, 2.26, 38.87], [3.54, 2.26, 36.6], [3.54, 0.03, 36.6], [3.52, 0.03, 34.32], [3.54, 2.26, 34.35], [3.52, 2.26, 32.06], [3.52, 0.03, 32.0], [3.57, 0.03, 29.82], [3.55, 2.27, 29.71], [5.81, 4.49, 41.02], [5.81, 2.26, 41.22], [5.81, 2.26, 38.86], [5.81, 4.49, 38.87], [5.8, 4.49, 36.6], [5.8, 2.26, 36.6], [5.8, 2.27, 34.34], [5.81, 4.49, 34.38], [5.82, 4.49, 32.11], [5.8, 2.26, 32.03], [5.83, 2.21, 29.86], [5.85, 4.44, 29.88], [-0.99, 2.26, 41.02], [8.07, 0.03, 41.22], [8.07, 0.03, 38.86], [-0.99, 2.26, 38.87], [-0.99, 2.26, 36.6], [8.07, 0.03, 36.6], [8.08, 0.03, 34.34], [-0.99, 2.26, 34.39], [-0.98, 2.26, 32.13], [8.06, 0.03, 32.05], [8.02, 0.03, 29.87], [-1.01, 2.25, 29.89], [1.28, 4.49, 41.02], [1.28, 2.26, 41.22], [1.27, 2.26, 38.86], [1.27, 4.49, 38.87], [1.27, 4.49, 36.6], [1.27, 2.26, 36.6], [1.28, 2.26, 34.31], [1.27, 4.48, 34.38], [1.29, 4.48, 32.11], [1.27, 2.25, 31.98], [1.22, 2.29, 29.76], [1.32, 4.53, 29.88], [3.54, 6.71, 41.02], [3.54, 4.49, 41.22], [3.54, 4.49, 38.86], [3.54, 6.71, 38.87], [3.54, 6.71, 36.6], [3.54, 4.49, 36.6], [3.54, 4.48, 34.32], [3.54, 6.71, 34.39], [3.55, 6.71, 32.13], [3.55, 4.48, 32.0], [3.58, 4.52, 29.82], [3.52, 6.72, 29.89], [-0.99, 6.71, 41.02], [-0.99, 4.49, 41.22], [-0.99, 4.49, 38.86], [-0.99, 6.71, 38.87], [-0.99, 6.71, 36.6], [-0.99, 4.49, 36.6], [-0.99, 4.49, 34.32], [-0.99, 6.71, 34.35], [-1.01, 6.71, 32.06], [-0.98, 4.48, 32.01], [-0.96, 4.44, 29.84], [-0.99, 6.69, 29.71], [5.81, 0.03, 41.02], [1.28, 6.71, 41.22], [1.27, 6.71, 38.86], [5.81, 0.03, 38.87], [5.8, 0.03, 36.6], [1.27, 6.71, 36.6], [1.27, 6.7, 34.34], [5.8, 0.03, 34.43], [5.79, 0.03, 32.21], [1.27, 6.71, 32.03], [1.3, 6.75, 29.86], [5.77, 0.03, 30.12], [1.28, 0.03, 41.02], [-3.26, 6.71, 41.22], [-3.26, 6.71, 38.86], [1.27, 0.03, 38.87], [1.27, 0.03, 36.6], [-3.26, 6.71, 36.6], [-3.26, 6.71, 34.31], [1.27, 0.03, 34.34], [1.26, 0.03, 32.05], [-3.26, 6.71, 31.99], [-3.31, 6.68, 29.77], [1.22, 0.03, 29.67]], "relaxed_positions_A": [[1.31, 6.17, 6.78], [5.84, 2.75, 6.78], [3.6, 0.01, 7.17], [0.12, 0.01, 8.02], [-0.19, 3.47, 8.04], [4.34, 5.45, 8.03], [5.65, 0.0, 9.19], [2.87, 2.6, 9.62], [-1.65, 6.31, 9.62], [7.5, 2.56, 11.14], [2.97, 6.34, 11.14], [1.02, 0.0, 11.58], [4.53, 0.0, 12.61], [0.0, 5.37, 12.61], [4.53, 3.54, 12.61], [8.04, 0.0, 13.64], [-2.99, 6.3, 14.12], [1.54, 2.6, 14.12], [1.54, 6.3, 15.65], [6.07, 2.6, 15.65], [3.51, 0.0, 16.13], [0.0, 0.0, 17.16], [0.0, 3.54, 17.16], [4.53, 5.37, 17.16], [5.56, 0.0, 18.19], [2.99, 2.6, 18.67], [-1.54, 6.3, 18.67], [7.52, 2.6, 20.21], [2.99, 6.3, 20.21], [1.02, 0.0, 20.69], [4.53, 0.0, 21.72], [0.0, 5.37, 21.72], [4.53, 3.54, 21.72], [8.04, 0.0, 22.75], [-3.01, 6.35, 23.14], [1.53, 2.56, 23.14], [1.9, 6.44, 24.72], [6.45, 2.49, 24.72], [-1.21, 8.91, 24.68], [0.38, 0.01, 26.48], [0.28, 3.42, 26.81], [4.81, 5.51, 26.81], [6.15, 0.03, 27.33], [3.52, 2.44, 26.89], [-1.02, 6.49, 26.9], [3.53, 2.25, 41.04], [3.53, 0.03, 41.25], [3.53, 0.02, 38.88], [3.53, 2.25, 38.9], [3.53, 2.25, 36.63], [3.53, 0.02, 36.63], [3.54, 0.03, 34.32], [3.52, 2.25, 34.41], [3.52, 2.25, 32.11], [3.51, 0.02, 32.01], [3.56, 0.02, 29.85], [3.53, 2.26, 29.76], [5.8, 4.48, 41.04], [5.8, 2.25, 41.25], [5.8, 2.25, 38.88], [5.8, 4.48, 38.9], [5.8, 4.48, 36.63], [5.8, 2.25, 36.63], [5.8, 2.25, 34.35], [5.79, 4.48, 34.42], [5.82, 4.48, 32.15], [5.79, 2.26, 32.02], [5.83, 2.22, 29.86], [5.84, 4.44, 29.93], [-1.0, 2.25, 41.04], [8.06, 0.03, 41.25], [8.06, 0.02, 38.88], [-1.0, 2.25, 38.9], [-1.0, 2.25, 36.63], [8.06, 0.02, 36.63], [8.04, 0.02, 34.35], [-0.99, 2.25, 34.43], [-0.99, 2.25, 32.16], [8.06, 0.03, 32.05], [8.0, 0.02, 29.87], [-1.02, 2.24, 29.93], [1.27, 4.48, 41.04], [1.27, 2.25, 41.25], [1.26, 2.25, 38.88], [1.26, 4.48, 38.9], [1.26, 4.48, 36.63], [1.26, 2.25, 36.63], [1.27, 2.25, 34.32], [1.26, 4.47, 34.42], [1.28, 4.48, 32.15], [1.26, 2.25, 32.0], [1.22, 2.27, 29.81], [1.31, 4.51, 29.92], [3.53, 6.7, 41.04], [3.53, 4.48, 41.25], [3.53, 4.48, 38.88], [3.53, 6.7, 38.9], [3.53, 6.7, 36.63], [3.53, 4.48, 36.63], [3.53, 4.48, 34.33], [3.54, 6.7, 34.43], [3.53, 6.71, 32.17], [3.54, 4.48, 32.01], [3.56, 4.51, 29.85], [3.51, 6.71, 29.93], [-1.0, 6.7, 41.04], [-1.0, 4.48, 41.25], [-1.0, 4.48, 38.88], [-1.0, 6.7, 38.9], [-1.0, 6.7, 36.63], [-1.0, 4.48, 36.63], [-1.01, 4.48, 34.32], [-1.01, 6.71, 34.4], [-1.01, 6.7, 32.11], [-0.99, 4.48, 32.01], [-0.98, 4.44, 29.85], [-1.0, 6.69, 29.76], [5.8, 0.03, 41.04], [1.27, 6.7, 41.25], [1.26, 6.7, 38.88], [5.8, 0.02, 38.9], [5.8, 0.02, 36.63], [1.26, 6.7, 36.63], [1.27, 6.7, 34.35], [5.79, 0.02, 34.46], [5.79, 0.03, 32.22], [1.26, 6.7, 32.03], [1.29, 6.73, 29.87], [5.75, 0.02, 30.12], [1.27, 0.03, 41.04], [-3.27, 6.7, 41.25], [-3.27, 6.7, 38.88], [1.26, 0.02, 38.9], [1.26, 0.02, 36.63], [-3.27, 6.7, 36.63], [-3.28, 6.7, 34.32], [1.26, 0.02, 34.39], [1.25, 0.03, 32.11], [-3.27, 6.71, 32.0], [-3.32, 6.69, 29.81], [1.2, 0.02, 29.75]], "largest_force_eV_per_A": 0.025}, "notes_on_the_results": {"warnings": ["The crystals have begun to react or mix, and the values include that. These atoms have lost at least half of their shortest bonds to their own crystal, and are bonded to the other: 1 Sb of Ba₅Sb₄ (from Sb to Hf)."]}, "run_times": ["structure search with the learned potential PET-MAD and D3 (141 atoms): 202 s on 16 vCPUs (AMD EPYC).", "r²SCAN+rVV10 potentials and edges of a bulk crystal in our DFT code (18 atoms): 13 s on 16 vCPUs (AMD EPYC).", "HSE06 band edges of a bulk crystal in our DFT code (18 atoms): 25 s on 16 vCPUs (AMD EPYC).", "r²SCAN+rVV10 relaxation of a slab in our DFT code, 3 runs (45 to 141 atoms): 56 to 583 s each on 16 vCPUs (AMD EPYC).", "r²SCAN+rVV10 single point of a slab in our DFT code, 3 runs (45 to 141 atoms): 129 to 573 s each on 16 vCPUs (AMD EPYC, Intel Xeon)."]}